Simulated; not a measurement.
{"material": "Fm-3m YSb(100) on I4/m CsAgO(110)", "family": "metals on semiconductors and insulators", "design": {"substrate": "CsAgO", "film": "YSb", "fit": 1}, "method": "One abrupt interface between two stoichiometric slabs in vacuum, at 0 K, with the film strained to the substrate. Indices are on the axes of each space group's standard setting. Each crystal was relaxed beforehand in r²SCAN+rVV10 in VASP. The learned potential PET-MAD ranked its faces and endings, and with D3 chose the arrangement, and but for magnetic metals and some other magnets set the film's thinning and inner displacements and each slab's far face, which DFT holds as they are. r²SCAN+rVV10 in our DFT code (PAW, 480 eV, dipole correction) relaxed up to 6 Å on each side of the interface, and the same atoms of each slab alone, for up to three pairs of endings. The values are those of the pair with the highest work of separation less the cost of its two cuts, which is the potential's less what the bare slabs gain in DFT. Band edges are those of the unstrained bulk crystals in HSE06, plus any spin–orbit shift from r²SCAN in VASP, lined up by the atoms' potentials in each slab's middle, and followed to the interface along any field there.", "check_against_measurements": {"summary": "The barriers were compared with published measurements on 249 pairs, whatever face was measured and with a pair's two barriers related by its measured gap, and were 0.45 eV off for electrons and 0.53 for holes (root mean square), with the largest misses on wide gaps. Their differences between two substrates under one metal beat predicting none, though for electrons only narrowly without the gaps of over 5 eV, but those between two metals on one substrate didn't: they were 0.44 eV off against 0.38, though 70% of those measured at 0.2 eV or more had the right sign. The works were compared with those of 62 pairs, mostly from liquid drops on ceramics or glass and then raised by 28% (the median by which the solid metals' calculated surface energies exceed their liquids' measured surface tensions), and were 0.76 J/m² too high on average, most of all on nitrides, SiC and diamond, and their differences were worse than predicting none (1.04 against 0.54 J/m²). The dipole is unchecked. Where two metals' barriers were calculated to differ by 0.65 eV or more, the measured difference was typically a third of that, so a ranking of metals is the calculation's, and may not hold in real contacts. The 25 electron barriers that were calculated at 0.6 eV or less, with 1.5 eV or more for holes, were 0.5 eV too low on average. About a fifth of the library was added after this comparison: most of its magnets, ordered alloys and semimetals, every crystal of over 24 atoms, and those with Pr, Nd or a noble gas. Eleven electron barriers with those metals, seven of them Cr's, were then 0.77 eV off, or 0.43 without Cr on BN, which was 2.2 eV too low. Three more were stopped unfinished.", "properties": {"electron barrier": {"bar": "missed, with an error in a change of substrate of 0.63 eV, against a bar of 0.40 and 1.31 for predicting no change", "least_change_taken_as_resolved": "0.65 eV"}, "hole barrier": {"bar": "missed, with an error in a change of substrate of 0.80 eV, against a bar of 0.40 and 1.71 for predicting no change", "least_change_taken_as_resolved": "0.8 eV"}}, "failed": {"a barrier's change between two metals on one substrate": "an error of 0.44 eV, against a bar of 0.40 and 0.38 for predicting no change", "work of separation": "an error in a change of 1.04 J/m², against a bar of 0.45 and 0.54 for predicting no change"}}, "known_limit": "Against measurements of liquid metals on crystals with a gap, this method's works of separation did worse than predicting no change. They are those of ideal, clean faces, and can be many times the measured ones, above all on diamond, SiC and nitrides. Our DFT code often warns that a k-mesh, which is shifted off Γ, lacks the crystal's symmetry. For 107 bulk crystals with that warning, the HSE06 gaps were within 0.1 eV of VASP's. Its effect on the slabs is untested.", "warnings": ["Nothing tests how far the two crystals would react in time, or whether this interface could be grown. Other faces, endings or oxygen contents can give very different values."], "caution": "Some of these results are doubtful; see the notes after them.", "substrate": {"formula": "CsAgO", "space_group": "I4/m", "lattice_lengths_A": [10.12, 10.12, 6.149], "face": "(110)", "cells_in_the_ending": 1, "outer_planes_before_relaxing": "Cs₂AgO₂, Ag₂ at 2.2 Å", "on_the_relaxed_bare_face": "each element's outermost atom lies at a depth of 0.0 Å for Cs, 0.3 Å for Ag and 0.3 Å for O", "hse06_gap_eV": 2.73, "r2scan_rvv10_gap_without_spin_orbit_coupling_eV": 1.8, "spin_orbit_coupling_included": true, "bare_ionisation_energy_eV": 3.8, "bare_electron_affinity_eV": 1.06}, "film": {"formula": "YSb", "space_group": "Fm-3m", "lattice_lengths_A": [6.192, 6.192, 6.192], "face": "(100)", "cells_in_the_ending": 1, "outer_planes_before_relaxing": "YSb, YSb at 3.1 Å", "on_the_relaxed_bare_face": "each element's outermost atom lies at a depth of 0.0 Å for Sb and 0.2 Å for Y", "note": "The lattice lengths are the unstrained crystal's, and the bare levels the strained film's.", "bare_work_function_eV": 4.08}, "fit": "7 cells of YSb(100) on 3 of CsAgO(110), with [001] along [001], in 132.0 Å² and 164 atoms; the film is strained by −0.7% and −0.9% in the plane and +0.4% along its normal", "values": {"electron_barrier_eV": 0.45, "hole_barrier_eV": 2.29, "work_of_separation_J_per_m2": 0.54, "shortest_distance_across_A": 2.14, "interface_dipole_eV": 2.57}, "standard_errors": {}, "definitions": {"electron_barrier_eV": "The substrate's conduction edge less the Fermi level.", "hole_barrier_eV": "The Fermi level less the substrate's valence edge.", "work_of_separation_J_per_m2": "The energy to part the interface into two relaxed slabs, with the film still strained.", "shortest_distance_across_A": "The shortest distance between an atom of the substrate and one of the film.", "interface_dipole_eV": "How far joining raises the film's levels against the substrate's, from where a common vacuum level puts them."}, "search": ["the learned potential PET-MAD, with D3's dispersion, relaxed 32 placings, and has a work of separation of 0.60 J/m² for this one", "CsAgO ends, before relaxing and in one cell of its face, in Cs₂AgO₂, Ag₂ at 2.2 Å", "YSb ends, before relaxing and in one cell of its face, in YSb, YSb at 3.1 Å"], "other_endings": [], "bonding": "shortest distance across 2.14 Å (Y–O, the film's atom first); contacts within 1.17 times their covalent radii and 0.7 Å of both atoms' shortest: Y–O 1.5 per nm² at 2.14 Å, Sb–Ag 1.5 per nm² at 3.03–3.04 Å, Sb–Cs 6.1 per nm² at 3.51–4.04 Å, Y–Ag 0.8 per nm² at 3.60 Å, Y–Cs 4.5 per nm² at 3.91–4.53 Å", "structure": {"cell_A": [[6.149, 0.0, 0.0], [-3.075, 21.468, 0.0], [0.0, 0.0, 44.8]], "symbols": "Cs Cs O Ag O Ag Ag O Ag O Cs Cs Cs Cs O Ag O Ag Ag O Ag O Cs Cs Cs Cs O Ag O Ag Ag O Ag O Cs Cs Cs Cs O Ag O Ag Ag O Ag O Cs Cs Cs Cs O Ag O Ag Ag O Ag O Cs Cs Cs Cs O Ag O Ag Ag O Ag O Cs Cs Cs Cs O Ag O Ag Ag O Ag O Cs Cs Cs Cs O Ag O Ag Ag O Ag O Cs Cs Cs Cs O Ag O Ag Ag O Ag O Cs Cs Y Sb Y Sb Y Sb Y Sb Y Sb Y Sb Y Sb Y Sb Y Sb Y Sb Y Sb Y Sb Y Sb Y Sb Y Sb Y Sb Y Sb Y Sb Y Sb Y Sb Y Sb Y Sb Y Sb Y Sb Y Sb Y Sb Y Sb Y Sb", "substrate_atoms": 108, "positions_from_the_learned_potential_A": [[0.0, 16.61, 6.6], [3.08, 19.19, 6.61], [3.07, 16.37, 6.98], [3.08, 0.01, 6.96], [0.01, 19.42, 6.99], [3.08, 16.38, 9.02], [-0.0, 19.42, 9.03], [3.07, 16.37, 11.07], [3.07, 14.32, 11.08], [-0.0, 19.43, 11.08], [-0.0, 16.48, 11.19], [3.07, 19.31, 11.2], [3.07, 16.47, 14.02], [0.0, 19.3, 14.03], [-0.0, 16.35, 14.13], [3.07, 21.46, 14.13], [3.07, 19.41, 14.15], [0.0, 16.36, 16.18], [3.07, 19.42, 16.19], [-0.0, 16.37, 18.22], [-0.0, 14.32, 18.23], [3.07, 19.43, 18.24], [3.07, 16.48, 18.34], [-0.0, 19.31, 18.35], [0.0, 16.47, 21.17], [3.07, 19.3, 21.18], [3.06, 16.19, 21.27], [0.01, 21.47, 21.22], [0.0, 19.42, 21.25], [2.93, 16.29, 23.32], [-0.13, 19.49, 23.29], [2.77, 16.42, 25.32], [3.19, 14.49, 25.9], [-0.24, 19.44, 25.33], [-0.19, 16.67, 25.42], [2.83, 19.29, 25.39], [0.0, 2.29, 6.6], [3.08, 4.88, 6.61], [3.07, 2.06, 6.98], [0.0, 7.16, 6.96], [0.01, 5.11, 6.99], [3.08, 2.07, 9.02], [-0.0, 5.1, 9.03], [3.07, 2.05, 11.07], [3.07, 0.01, 11.08], [-0.0, 5.12, 11.08], [-0.0, 2.17, 11.19], [3.07, 5.0, 11.2], [3.07, 2.16, 14.02], [0.0, 4.99, 14.03], [-0.0, 2.04, 14.13], [3.07, 7.15, 14.13], [3.07, 5.1, 14.15], [-0.0, 2.05, 16.18], [3.07, 5.11, 16.19], [-0.0, 2.05, 18.22], [-0.0, 0.01, 18.23], [3.07, 5.12, 18.24], [3.07, 2.17, 18.34], [-0.0, 5.0, 18.35], [0.0, 2.16, 21.17], [3.07, 4.99, 21.18], [3.07, 2.04, 21.25], [0.03, 7.3, 21.52], [0.0, 5.27, 21.27], [2.92, 1.97, 23.29], [-0.16, 5.17, 23.32], [2.79, 2.02, 25.32], [-0.25, 21.46, 25.53], [-0.34, 5.03, 25.32], [-0.28, 2.16, 25.39], [2.86, 4.78, 25.42], [3.08, 9.45, 6.6], [0.01, 12.04, 6.61], [-0.0, 9.22, 6.98], [3.08, 14.32, 6.96], [3.08, 12.27, 6.99], [0.0, 9.23, 9.02], [3.07, 12.26, 9.03], [-0.0, 9.21, 11.07], [-0.0, 7.16, 11.08], [3.07, 12.27, 11.08], [3.07, 9.32, 11.19], [-0.0, 12.15, 11.2], [0.0, 9.32, 14.02], [3.07, 12.14, 14.03], [3.07, 9.2, 14.13], [-0.0, 14.3, 14.13], [0.0, 12.26, 14.15], [3.07, 9.21, 16.18], [-0.0, 12.26, 16.19], [3.07, 9.21, 18.22], [3.07, 7.16, 18.23], [-0.0, 12.27, 18.24], [-0.0, 9.32, 18.34], [3.07, 12.15, 18.35], [3.07, 9.32, 21.17], [0.0, 12.14, 21.18], [0.08, 9.31, 21.91], [3.11, 14.17, 21.52], [3.17, 12.15, 21.9], [0.38, 9.05, 23.91], [3.46, 12.41, 23.9], [0.6, 9.08, 26.06], [0.1, 6.95, 25.9], [3.68, 12.36, 26.05], [3.5, 9.15, 25.19], [0.44, 12.29, 25.19], [0.81, 18.37, 37.93], [-2.27, 18.38, 38.2], [-2.27, 18.37, 35.03], [0.81, 18.38, 34.94], [0.83, 18.38, 31.86], [-2.25, 18.37, 32.0], [-2.23, 18.39, 29.05], [0.85, 18.38, 28.75], [3.88, 3.04, 37.93], [0.81, 3.04, 38.2], [0.81, 3.04, 35.03], [3.88, 3.04, 34.94], [3.9, 3.04, 31.86], [0.83, 3.06, 32.0], [0.84, 3.04, 29.05], [3.92, 3.06, 28.75], [-2.27, 21.44, 37.93], [0.81, 21.44, 38.2], [0.81, 21.44, 35.03], [-2.27, 21.44, 34.94], [-2.27, 21.45, 31.83], [0.8, 21.45, 31.91], [0.76, 21.45, 28.85], [-2.31, 21.45, 28.64], [3.88, 9.17, 37.93], [0.81, 9.17, 38.2], [0.81, 9.17, 35.03], [3.88, 9.18, 34.94], [3.87, 9.23, 31.83], [0.8, 9.18, 31.85], [0.69, 9.15, 28.19], [3.79, 9.16, 28.72], [0.81, 6.11, 37.93], [3.88, 6.11, 38.2], [3.88, 6.11, 35.03], [0.81, 6.11, 34.94], [0.83, 6.18, 31.85], [3.9, 6.13, 31.99], [3.94, 6.13, 29.03], [0.87, 6.06, 28.7], [3.88, 15.31, 37.93], [0.81, 15.31, 38.2], [0.81, 15.31, 35.03], [3.88, 15.31, 34.94], [3.91, 15.24, 31.85], [0.83, 15.3, 31.99], [0.87, 15.3, 29.03], [3.94, 15.37, 28.7], [0.81, 12.24, 37.93], [3.88, 12.24, 38.2], [3.88, 12.24, 35.03], [0.81, 12.24, 34.94], [0.8, 12.19, 31.83], [3.87, 12.25, 31.85], [3.77, 12.28, 28.18], [0.72, 12.27, 28.72]], "relaxed_positions_A": [[0.0, 16.61, 6.6], [3.08, 19.19, 6.61], [3.07, 16.37, 6.98], [3.08, 0.01, 6.96], [0.01, 19.42, 6.99], [3.08, 16.38, 9.02], [-0.0, 19.42, 9.03], [3.07, 16.37, 11.07], [3.07, 14.32, 11.08], [0.0, 19.43, 11.08], [0.0, 16.48, 11.19], [3.07, 19.31, 11.2], [3.07, 16.47, 14.02], [0.0, 19.3, 14.03], [0.0, 16.35, 14.13], [3.07, 21.46, 14.13], [3.07, 19.41, 14.15], [0.0, 16.36, 16.18], [3.07, 19.42, 16.19], [0.0, 16.37, 18.22], [0.0, 14.32, 18.23], [3.07, 19.43, 18.24], [3.07, 16.48, 18.34], [0.0, 19.31, 18.35], [0.0, 16.47, 21.17], [3.07, 19.3, 21.18], [3.08, 16.16, 21.18], [0.01, 21.46, 21.17], [0.01, 19.42, 21.18], [2.95, 16.27, 23.23], [-0.11, 19.48, 23.23], [2.78, 16.43, 25.22], [3.18, 14.5, 25.86], [-0.23, 19.43, 25.24], [-0.18, 16.66, 25.42], [2.84, 19.28, 25.41], [0.0, 2.29, 6.6], [3.08, 4.88, 6.61], [3.07, 2.06, 6.98], [0.0, 7.16, 6.96], [0.01, 5.11, 6.99], [3.08, 2.07, 9.02], [-0.0, 5.1, 9.03], [3.07, 2.05, 11.07], [3.07, 0.01, 11.08], [0.0, 5.12, 11.08], [0.0, 2.17, 11.19], [3.07, 5.0, 11.2], [3.07, 2.16, 14.02], [0.0, 4.99, 14.03], [0.0, 2.04, 14.13], [3.07, 7.15, 14.13], [3.07, 5.1, 14.15], [0.0, 2.05, 16.18], [3.07, 5.11, 16.19], [0.0, 2.05, 18.22], [0.0, 0.01, 18.23], [3.07, 5.12, 18.24], [3.07, 2.17, 18.34], [0.0, 5.0, 18.35], [0.0, 2.16, 21.17], [3.07, 4.99, 21.18], [3.08, 2.04, 21.17], [0.04, 7.32, 21.47], [0.01, 5.3, 21.19], [2.95, 1.98, 23.22], [-0.14, 5.19, 23.24], [2.82, 2.02, 25.24], [-0.23, 21.46, 25.4], [-0.32, 5.02, 25.22], [-0.26, 2.17, 25.4], [2.88, 4.79, 25.42], [3.08, 9.45, 6.6], [0.01, 12.04, 6.61], [-0.0, 9.22, 6.98], [3.08, 14.32, 6.96], [3.08, 12.27, 6.99], [0.0, 9.23, 9.02], [3.07, 12.26, 9.03], [0.0, 9.21, 11.07], [0.0, 7.16, 11.08], [3.07, 12.27, 11.08], [3.07, 9.32, 11.19], [0.0, 12.15, 11.2], [0.0, 9.32, 14.02], [3.07, 12.14, 14.03], [3.07, 9.2, 14.13], [0.0, 14.3, 14.13], [0.0, 12.26, 14.15], [3.07, 9.21, 16.18], [0.0, 12.26, 16.19], [3.07, 9.21, 18.22], [3.07, 7.16, 18.23], [0.0, 12.27, 18.24], [0.0, 9.32, 18.34], [3.07, 12.15, 18.35], [3.07, 9.32, 21.17], [0.0, 12.14, 21.18], [0.1, 9.33, 21.84], [3.12, 14.14, 21.46], [3.17, 12.13, 21.84], [0.35, 9.03, 23.87], [3.43, 12.41, 23.87], [0.57, 9.1, 26.02], [0.1, 6.95, 25.87], [3.65, 12.34, 26.02], [3.48, 9.17, 25.18], [0.41, 12.27, 25.18], [0.79, 18.38, 37.96], [-2.28, 18.38, 38.22], [-2.28, 18.38, 35.05], [0.8, 18.38, 34.97], [0.81, 18.38, 31.9], [-2.27, 18.37, 32.0], [-2.25, 18.39, 29.06], [0.82, 18.38, 28.76], [3.87, 3.05, 37.96], [0.79, 3.05, 38.22], [0.8, 3.05, 35.05], [3.87, 3.05, 34.97], [3.88, 3.06, 31.9], [0.81, 3.06, 32.0], [0.82, 3.05, 29.06], [3.89, 3.06, 28.76], [-2.28, 21.45, 37.96], [0.79, 21.45, 38.22], [0.8, 21.45, 35.05], [-2.28, 21.45, 34.97], [-2.29, 21.45, 31.88], [0.78, 21.45, 31.92], [0.73, 21.45, 28.88], [-2.33, 21.45, 28.65], [3.87, 9.18, 37.96], [0.79, 9.18, 38.22], [0.8, 9.18, 35.05], [3.87, 9.18, 34.97], [3.86, 9.23, 31.82], [0.78, 9.19, 31.84], [0.67, 9.16, 28.16], [3.78, 9.15, 28.67], [0.79, 6.11, 37.96], [3.87, 6.12, 38.22], [3.87, 6.11, 35.05], [0.8, 6.12, 34.97], [0.81, 6.19, 31.87], [3.89, 6.13, 31.98], [3.92, 6.13, 29.02], [0.84, 6.06, 28.68], [3.87, 15.32, 37.96], [0.79, 15.32, 38.22], [0.8, 15.31, 35.05], [3.87, 15.32, 34.97], [3.89, 15.24, 31.87], [0.81, 15.3, 31.98], [0.85, 15.3, 29.02], [3.92, 15.37, 28.67], [0.79, 12.25, 37.96], [3.87, 12.25, 38.22], [3.87, 12.25, 35.05], [0.8, 12.25, 34.97], [0.79, 12.2, 31.82], [3.86, 12.24, 31.84], [3.75, 12.28, 28.16], [0.7, 12.29, 28.68]], "largest_force_eV_per_A": 0.018}, "notes_on_the_results": {"warnings": ["YSb has few states at its Fermi level, which its faces, strain or doping can therefore move, and it's calculated without spin–orbit coupling."]}, "run_times": ["structure search with the learned potential PET-MAD and D3 (164 atoms): 243 s on 16 vCPUs (AMD EPYC).", "r²SCAN+rVV10 potentials and edges of a bulk crystal in our DFT code (12 atoms): 8 s on 16 vCPUs (AMD EPYC).", "HSE06 band edges of a bulk crystal in our DFT code (12 atoms): 19 s on 16 vCPUs (AMD EPYC).", "r²SCAN+rVV10 relaxation of a slab in our DFT code, 3 runs (56 to 164 atoms): 57 to 806 s each on 16 vCPUs (AMD EPYC).", "r²SCAN+rVV10 single point of a slab in our DFT code (164 atoms): 463 s on 60 vCPUs (Intel Xeon).", "r²SCAN+rVV10 single point of a slab in our DFT code, 2 runs (56 to 108 atoms): 81 to 287 s each on 16 vCPUs (AMD EPYC)."]}